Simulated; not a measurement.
{"formula": "Tl2B2S5", "space_group": "Cmcm", "property": "Bader charges", "method": {"name": "r²SCAN+rVV10, with Bader's analysis of the density", "program": "our DFT code", "known_error": "In our tests on over 100 crystals, our DFT code's and VASP's mean charges of an element differed by 0.01 e in the median, and by about 0.3 e at most, in perchlorates, where our DFT code's match a calculation with all the electrons."}, "notes": ["Sites are numbered by element in the order of the structure's list, and are given only where an element's atoms differ by 0.05 e or more.", "A Bader charge is not an oxidation state: in a salt it's usually smaller, and in an alloy it also counts how the atoms share the space.", "Our own script averages the atoms' charges, and gives any maximum of the density on a bond between two like atoms of a non-metal or metalloid to those atoms.", "The values leave out spin–orbit coupling.", "The remaining notes are on the crystal's structure and ground state.", "The gap in r²SCAN+rVV10 is typically 20 to 30% too narrow, by our tests.", "With spin–orbit coupling a gap in r²SCAN+rVV10 is usually too narrow, so it needn't be nearer the real one than the gap without."], "structure": {"cell": {"a": 14.751, "b": 7.614, "c": 7.568}, "sites": [["Tl", "8e", 0.1588, 0, 0], ["B", "8g", 0.0966, 0.4033, 0.25], ["S", "4c", 0, 0.2539, 0.25], ["S", "8g", 0.0708, 0.6364, 0.25], ["S", "8g", 0.2094, 0.3213, 0.25]], "relaxed_in": "r²SCAN+rVV10", "starting_structure": "a guess, made by putting other elements into another crystal's structure, and relaxing or resizing it with learned potentials"}, "values": {"mean_charges_e": {"Tl": 0.63, "B": 1.77, "S": -0.96}, "charges_of_unlike_sites_e": {"S1": -1.24, "S2": -0.63, "S3": -1.15}, "mean_basin_volumes_Å3": {"Tl": 30.5, "B": 4.3, "S": 28.6}}, "ground_state": {"method": "r²SCAN+rVV10", "program": "our DFT code", "energy_above_hull_meV_per_atom": 8, "magnetic_order": "none"}, "run_times": {"this_property": ["Our DFT code, r²SCAN+rVV10 single point with Bader charges (18 atoms, 90 k-points): 19 s on 16 vCPUs (Intel Xeon)."]}}